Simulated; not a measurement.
{"formula": "Rb3Al2Bi3", "space_group": "Cmcm", "property": "band gap", "method": {"name": "HSE06, without phonons or spin–orbit coupling, but for the values that name the coupling", "program": "dft", "known_error": "In our tests on 56 compounds of Tl, Pb or Bi, HSE06 without spin–orbit coupling missed the measured gap by 0.5 eV on average, and was usually too wide."}, "notes": ["The change that spin–orbit coupling makes to the gap is from HSE06 made self-consistent with it.", "In our tests on 16 gaps under 4 eV, HSE06 with the coupling was 0.2 eV narrower than measured on average, and it can be 1 eV narrower in an ionic crystal.", "Coordinates of k are in the reciprocal axes of the conventional cell.", "The remaining notes are on the crystal's structure and ground state.", "The ground state's two gaps alone don't show whether spin–orbit coupling has inverted the bands."], "caution": "Some of these results are doubtful; see the notes after them.", "values": {"band_gap_eV": 0.85, "gap_type": "direct", "valence_top_at": "zone-boundary point k = (1, 0, 0)", "conduction_bottom_at": "zone-boundary point k = (1, 0, 0)", "least_direct_gap_eV": 0.85, "band_gap_with_spin_orbit_eV": 0.66, "gap_type_with_spin_orbit": "indirect", "least_direct_gap_with_spin_orbit_eV": 0.78}, "structure": {"cell": {"a": 21.834, "b": 8.144, "c": 6.974}, "sites": [["Rb", "4c", 0, 0.141, 0.25], ["Rb", "8g", 0.1777, 0.8221, 0.25], ["Al", "8e", 0.4197, 0, 0], ["Bi", "4c", 0, 0.6878, 0.25], ["Bi", "8g", 0.1505, 0.32, 0.25]], "relaxed_in": "r²SCAN+rVV10", "starting_structure": "a guess, made by putting other elements into another crystal's structure, and relaxing or resizing it with learned potentials"}, "ground_state": {"method": "r²SCAN+rVV10", "program": "dft", "energy_above_hull_meV_per_atom": 0, "band_gap_eV": 0.63, "band_gap_with_spin_orbit_eV": 0.51, "magnetic_order": "none"}, "notes_on_the_results": {"notes": ["In so narrow a gap the coupling may have inverted the bands, which this calculation doesn't check."]}, "run_times": {"this_property": ["HSE06 single point with band energies (16 atoms, 32 k-points, bands at 4 k-points): 31 s on 32 vCPUs (Intel Xeon).", "HSE06 single point with band energies, 2 runs (16 atoms, bands at 6 k-points): 12 s (9 k-points) and 21 s (15 k-points) on 16 vCPUs.", "HSE06+SOC single point with band energies (16 atoms, 15 k-points, bands at 1 k-point): 1.8 min on 32 vCPUs (Intel Xeon).", "Together these used 83 vCPU-minutes."]}}